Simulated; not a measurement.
{"material": "amorphous Al₅₅Si₄₅ oxynitride with 28% N", "family": "silicate, aluminate and oxynitride glasses", "design": {"Al": 55, "Mg": 0, "Sr": 0, "La": 0, "Y": 0, "Sc": 0, "Ta": 0, "Ti": 0, "nitrogen": 28}, "nominal_atomic_percent": {"Al": 21.89, "Si": 17.91, "O": 43.35, "N": 16.86}, "method": "One small cell of this glass, which a learned potential quenched from the melt. r²SCAN in the DFT code relaxed the atoms without spin, in a cell whose volume the potential had set, and HSE06 was run on the result. A gap lies between a cell's highest filled and lowest empty levels at Γ, so tail and defect states count. The formation energy is from the elements' crystals and O₂ and N₂ molecules, with no correction. The quench is many orders of magnitude faster than any real melt's, and the glass has no hydrogen or pores, so a deposited film may be denser or lighter. This composition may crystallise, unmix or lose nitrogen when it is really melted.", "check_against_measurements": "None of these values has been checked against measurements.", "atoms_in_the_cell": {"Al": 17, "N": 13, "O": 34, "Si": 14}, "shows_crystalline_order": false, "formation_energy_ev_per_atom": -2.441, "r2scan_gap_ev": 3.901, "hse06_gap_ev": 4.837, "relaxation": {"converged": true, "steps": 6, "energy_change_ev": -0.075, "largest_force_left_ev_per_angstrom": 0.023}, "structure_from_the_learned_potential": {"cubic_cell_side_angstrom": 9.797, "positions_angstrom": {"Al": [[1.873, 5.927, 5.58], [6.763, 5.151, 2.362], [3.468, 1.191, 0.541], [3.918, 3.69, 5.502], [8.864, 6.597, 0.782], [9.74, 7.273, 6.632], [4.6, 2.687, 2.755], [6.551, 8.749, 0.633], [4.219, 7.783, 1.092], [1.593, 1.236, 2.337], [3.164, 8.373, 5.512], [1.532, 4.042, 3.344], [7.367, 1.976, 2.761], [7.243, 4.047, 4.91], [1.209, 3.338, 9.785], [8.177, 9.157, 4.627], [2.62, 8.611, 8.47]], "N": [[3.092, 6.429, 1.792], [0.766, 5.423, 4.203], [7.863, 4.52, 6.701], [8.467, 8.588, 0.454], [3.437, 4.086, 3.649], [4.964, 4.659, 8.316], [8.979, 7.285, 2.517], [9.452, 3.603, 8.86], [5.656, 3.94, 5.752], [7.74, 5.131, 0.797], [3.504, 9.338, 7.05], [2.539, 4.529, 9.357], [6.679, 2.948, 8.762]], "O": [[0.467, 5.584, 6.933], [8.196, 2.6, 4.304], [8.162, 2.432, 1.244], [6.283, 3.527, 2.913], [0.822, 9.521, 2.232], [6.177, 0.51, 9.744], [7.869, 5.324, 3.824], [0.929, 9.131, 8.607], [8.373, 0.712, 8.276], [5.423, 8.792, 2.134], [4.005, 1.893, 8.623], [2.958, 4.848, 6.554], [5.897, 1.001, 7.129], [5.735, 1.273, 3.259], [3.872, 9.247, 4.2], [8.171, 0.132, 2.895], [4.623, 2.843, 0.94], [1.584, 7.654, 6.033], [5.394, 6.056, 2.925], [8.88, 7.512, 5.066], [9.347, 0.499, 5.291], [3.357, 9.193, 0.251], [3.364, 6.631, 4.643], [3.333, 1.387, 2.383], [0.246, 3.016, 6.184], [1.224, 4.276, 1.621], [5.612, 7.421, 0.104], [6.469, 8.981, 4.677], [3.613, 2.065, 6.007], [3.093, 6.895, 8.341], [0.921, 2.309, 3.684], [8.623, 7.944, 7.71], [0.726, 6.487, 0.263], [1.718, 1.78, 0.585]], "Si": [[9.188, 6.337, 3.875], [5.345, 9.49, 3.635], [9.171, 8.893, 2.024], [3.838, 5.824, 3.247], [8.066, 3.604, 0.1], [6.319, 4.18, 7.279], [4.953, 3.211, 9.215], [4.228, 1.032, 7.072], [9.415, 4.173, 7.236], [6.842, 1.196, 8.45], [3.371, 5.326, 8.132], [9.132, 9.098, 8.706], [9.614, 2.039, 4.965], [1.97, 5.614, 0.794]]}}, "structure_relaxed_by_dft": {"cubic_cell_side_angstrom": 9.797, "positions_angstrom": {"Al": [[1.886, 5.928, 5.58], [6.762, 5.159, 2.372], [3.473, 1.194, 0.532], [3.926, 3.708, 5.502], [8.853, 6.601, 0.78], [9.748, 7.257, 6.65], [4.597, 2.688, 2.755], [6.527, 8.727, 0.597], [4.216, 7.761, 1.041], [1.591, 1.218, 2.327], [3.172, 8.385, 5.518], [1.533, 4.045, 3.346], [7.367, 1.974, 2.775], [7.254, 4.069, 4.942], [1.208, 3.331, 9.792], [8.181, 9.146, 4.625], [2.619, 8.626, 8.464]], "N": [[3.103, 6.417, 1.786], [0.766, 5.421, 4.214], [7.873, 4.519, 6.713], [8.448, 8.592, 0.446], [3.435, 4.095, 3.66], [4.97, 4.662, 8.334], [8.965, 7.288, 2.519], [9.446, 3.609, 8.876], [5.658, 3.942, 5.759], [7.734, 5.128, 0.808], [3.49, 9.359, 7.043], [2.498, 4.542, 9.333], [6.682, 2.942, 8.761]], "O": [[0.484, 5.568, 6.943], [8.191, 2.603, 4.327], [8.165, 2.43, 1.258], [6.276, 3.525, 2.895], [0.815, 9.507, 2.217], [6.172, 0.493, 9.715], [7.868, 5.329, 3.83], [0.93, 9.143, 8.618], [8.359, 0.697, 8.241], [5.423, 8.776, 2.12], [4.015, 1.889, 8.61], [2.992, 4.879, 6.56], [5.89, 1.017, 7.101], [5.733, 1.271, 3.264], [3.893, 9.254, 4.213], [8.171, 0.142, 2.903], [4.59, 2.834, 0.931], [1.594, 7.644, 6.053], [5.402, 6.057, 2.957], [8.899, 7.504, 5.076], [9.368, 0.489, 5.286], [3.366, 9.202, 0.242], [3.367, 6.646, 4.64], [3.327, 1.386, 2.384], [0.256, 3.005, 6.194], [1.225, 4.28, 1.624], [5.605, 7.398, 0.071], [6.477, 8.969, 4.665], [3.609, 2.078, 5.984], [3.115, 6.911, 8.392], [0.924, 2.308, 3.678], [8.623, 7.934, 7.717], [0.712, 6.488, 0.271], [1.716, 1.771, 0.583]], "Si": [[9.187, 6.342, 3.881], [5.356, 9.475, 3.618], [9.15, 8.899, 2.017], [3.844, 5.831, 3.25], [8.06, 3.603, 0.113], [6.318, 4.179, 7.284], [4.962, 3.207, 9.21], [4.222, 1.047, 7.053], [9.417, 4.165, 7.252], [6.829, 1.191, 8.424], [3.379, 5.344, 8.149], [9.131, 9.104, 8.704], [9.614, 2.038, 4.97], [1.958, 5.619, 0.799]]}}, "run_times": ["a learned potential's quench at 7 K/ps in LAMMPS, 4 melts to a run, 4 runs (400 to 402 atoms): 3,743 to 3,953 s each on 4 vCPUs (AMD EPYC).", "a learned potential's quench of 6 small cells in LAMMPS (78 atoms): 252 s on 4 vCPUs (AMD EPYC).", "r²SCAN relaxation, 6 runs (78 to 80 atoms): 16 to 34 s each on 16 vCPUs (AMD EPYC).", "r²SCAN single point, 6 runs (78 to 80 atoms): 5 to 9 s each on 16 vCPUs (AMD EPYC, Intel Xeon).", "HSE06 single point, 6 runs (78 to 80 atoms): 11 to 33 s each on 16 vCPUs (AMD EPYC, Intel Xeon)."]}